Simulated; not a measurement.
{"film": "amorphous In–Ga–Zn oxide (In:Ga:Zn = 4:2:3)", "defect": "an added O₂ molecule", "series": "O₂ molecules in amorphous In–Ga–Zn oxide (In:Ga:Zn = 4:2:3), from site to site", "method": "Plane-wave PAW DFT in our DFT code, at the one k-point (¼, ¼, ¼) and at the film's own fixed lattice. r²SCAN found the structures, with the middle of a smooth cutoff at 330 eV in the searches and then at 540 eV. HSE06, DD-PBE0 and HISS are single points at those structures, at 510 eV. DD-PBE0 has 1/ε∞ = 0.267 of exact exchange, by the film's calculated ε∞, and HISS is a double range-separated hybrid. An even number of electrons was relaxed without spin, and then tested for a lower magnetic state in r²SCAN, but not in the hybrids. \"HSE06, relaxed\" is no single point, but has each structure converged again in HSE06. At each charge DFT relaxed starting structures about the site. Where a first round of those gave a form of the wanted sort, with an even number of electrons, a learned potential proposed more. The lowest form of that sort was taken, which needn't be the lowest in the cell. Where hops were searched, it then settled, step by step, into any lower minimum that it reaches with its charge kept, either over less than 0.2 eV or, if that minimum is no hop away, by a way no higher than its lowest hop. The film wasn't annealed about it. The two added O stay bonded: as a molecule at 0, a superoxide at −1 and a peroxide at −2. Unlike other even forms, the molecule was relaxed with spin, as a triplet, and has to keep at least 1.4 of its spin of 2 on its own atoms. Two separate added O may lie lower, and so may the charge −4, as two oxide ions. The first starts lay within about 3.5 Å of the chosen O, and were followed wherever they relaxed to. No dispersion correction was added, which would lower a molecule's energy in the film. Its turning and rattling are treated as harmonic vibrations, which is crude in a wide void. A hop moves the defect by over 1.5 Å, or changes which anions are bonded to each other. It keeps its charge all the way, and in r²SCAN has a barrier back of at least 0.15 eV. Ways on which the charge leaves for a band weren't aimed at, and don't count. A hop may only cross the void that it's in, and leaving that can take several times as much, so the lowest doesn't show how mobile it is. It starts beside its cell's widest void, so the barriers to leaving that are probably higher than those between narrower places. Only the triplet's moves to other voids were aimed at, and at most sites only to those in which the molecule has at least 1.6 of its spin. That shuts out narrow voids, and any where it shares its spin with the film's O. A way counts if it keeps 1.4 at every minimum, though it may have less at a saddle. Splitting, or bonding to the film's O as a singlet, may be easier. A hop's barrier is r²SCAN's highest saddle over the start, with no zero-point energy or correction for images. Where it has several, those within 0.1 eV of that one were tested too, and some lower ones, as where its prefactor is large. Its rate adds the waiting time over any of them that lengthens the wait by a quarter or more in some method. An untested one may still be the slowest. A rate is along that one way, and counts no time in any minimum but the start. A hop's end may fall further. A single hop may be undone, so these aren't the activation energies of diffusion. Climbing-image nudged elastic bands (NEBs) ran towards the likeliest neighbouring minima. A saddle was sought at each hump, and any that converged was relaxed down both sides, until saddles, or NEBs with no hump, joined the two ends, or a few rounds had run. The lowest hops found are given, with each sort of end in turn. Rates are from harmonic transition-state theory with quantum modes and no thermal expansion, times Skodje and Truhlar's tunnelling factor for a parabolic barrier. A prefactor is one saddle's rate divided by exp(−barrier/kT), so it includes the zero-point energy, which the barrier leaves out. Every method's rate has r²SCAN's prefactor, in which any other mode within 15 cm⁻¹ of zero counts as 15. The modes are the whole cell's, at the lower cutoff. Structures and charges are r²SCAN's. A way that was still unjoined after a few rounds of NEBs was dropped, unless those put it under every joined hop, in which case more were run. In, Ga and Zn count as bonded to O, F or N within 2.65, 2.35 and 2.5 Å, and to Cl within 0.35 more. Two anions are bonded within 2.1 Å, or 2.3 with Cl. A metal's count of O leaves out an added O₂. Its bond to O is broken or made if it passes that length by 0.15 Å on both sides.", "film's_making": "The film is modelled by 6 cubic, periodic and stoichiometric cells of 168 atoms, with no surface and no hydrogen of their own. A learned potential cooled each from a melt, at 10 K/ps from 1,900 to 700 K, at no pressure. 2 more of this film's cells were dropped for beginning to crystallise. r²SCAN relaxed the cells to zero pressure, though a cube keeps a shear stress of about 1 GPa, and aged them: it put a vacancy (neutral, and +2) or a proton at each O, or a hydride beside each metal atom, relaxed, undid that and relaxed again, and kept any form that was over 0.04 eV lower with no O–O or metal–metal bond. A wider search can still find lower ones. A sputtered or ALD film isn't made so, and its structure may differ.", "known_errors": "At 14 sites of seven such defects in two compositions, r²SCAN's search was repeated with about twice the starts and paths. Two, of F and Cl in an O's place, found lower starts and hadn't ended. Of the others' 14 lowest barriers, eight stayed within 0.05 eV, and six fell, by 3 to 23%, so a lower hop is often missed. Converged again in cells four times as large, in r²SCAN at the lower cutoff, 13 barriers moved by 0.06 eV (root mean square; 4% of their mean), and one of them by about 20%. Another, which moves 26 atoms, didn't converge there. At the same structures, 94 r²SCAN barriers, none of them O₂'s, differed in VASP by 0.05 eV (root mean square; 4% of their mean), and the oxide ion's by 9%. Against the RPA at the same structures, 131 barriers of F, Cl, N₂ and the oxide ion differed by 8% in r²SCAN, 4% in HSE06, 5% in DD-PBE0 and 14% in HISS (root mean squares, over their mean of 1.3 eV). These defects' prefactors weren't tested, and nor was the harmonic approximation.", "lab_check": "We know of no measured barrier or rate that is surely this defect's, so these values are unchecked.", "cell": {"atoms": "In32 Ga16 Zn24 O96", "side_Å": 12.93, "film's_density_g/cm³": 6.04}, "site": "cell 2, site 95, an O that was chosen beside its cell's widest void", "charges": [{"charge": "0", "start": {"it_is": "a triplet O₂ molecule", "bonds": ["O–O at 1.236 Å"], "its_anions": [{"atom": "O", "its_metals_(and_how_many_O_each_has)": "In at 2.51 Å (5 O), In at 2.64 Å (5 O)", "Bader_charge_e": -0.2, "spin": 0.72}, {"atom": "O", "its_metals_(and_how_many_O_each_has)": "none", "Bader_charge_e": -0.04, "spin": 0.95}]}, "other_charges'_lowest_forms,_with_electrons_at_the_conduction_edge": {"−1": {"away_Å": 0.3, "over_this_start,_with_that_move_but_no_barrier_eV": {"r²SCAN": -0.48, "HSE06": -0.76, "DD-PBE0": -1.13, "HISS": -1.26, "HSE06, relaxed": -0.73}}, "−2": {"away_Å": 0.1, "over_this_start,_with_that_move_but_no_barrier_eV": {"r²SCAN": -0.49, "HSE06": -0.92, "DD-PBE0": -1.66, "HISS": -1.81, "HSE06, relaxed": -0.95}}}, "search": "12 relaxations at neighbouring places, 13 NEBs and 10 saddles, some of which may be the same", "hops": "None with a converged saddle, and its charge and spin kept all the way, was found within about 3.5 eV, which doesn't show that there is none.", "notes": ["r²SCAN's search found a way at about 1.54 eV on which its charge or spin doesn't stay in place, and which isn't counted.", "r²SCAN's search also met a minimum 0.30 eV under the start, with the defect 6.3 Å away and 4 of the atoms moved by over 0.5 Å.", "In r²SCAN, HSE06, DD-PBE0, HISS and relaxed HSE06, another charge's lowest form lies under this one, so it may sooner change its charge in a film that has free electrons. Doing so in place may take more."]}], "note_on_the_runs": "A run of rough relaxations has up to four, with the time of all and the steps of the longest.", "run_times": ["rough r²SCAN relaxations of a search, in our DFT code, 3 runs (170 atoms): 1,358 to 3,421 s each on 8 vCPUs (AMD EPYC, Intel Xeon).", "rough r²SCAN bands, with their saddles and descents, in our DFT code, 13 runs (170 atoms): 747 to 8,461 s each on 8 vCPUs (AMD EPYC, Intel Xeon)."]}